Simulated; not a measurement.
{"material": "Ia-3 Y₂O₃(110) on Pnma GaO₂H(100)", "family": "junctions of semiconductors and insulators", "design": {"substrate": "GaO2H", "film": "Y2O3", "fit": 1}, "method": "One abrupt interface between two stoichiometric slabs in vacuum, at 0 K, with the film strained to the substrate. Indices are on the axes of each space group's standard setting. Each crystal was relaxed beforehand in r²SCAN+rVV10 in VASP. The learned potential PET-MAD ranked its faces and endings, and with D3 chose the arrangement, and but for magnetic metals and some other magnets set the film's thinning and inner displacements and each slab's far face, which DFT holds as they are. r²SCAN+rVV10 in our DFT code (PAW, 480 eV, dipole correction) relaxed up to 6 Å on each side of the interface, and the same atoms of each slab alone, for up to three pairs of endings. The values are those of the pair with the highest work of separation less the cost of its two cuts, which is the potential's less what the bare slabs gain in DFT. Band edges are those of the unstrained bulk crystals in HSE06, plus any spin–orbit shift from r²SCAN in VASP, lined up by the atoms' potentials in each slab's middle, and followed to the interface along any field there.", "check_against_measurements": {"summary": "The valence offsets were compared with published measurements on 103 pairs, whatever face was measured, and the conduction offsets on 40, many of them derived from measured gaps. They were 0.91 and 0.93 eV off (root mean square). Half of the valence offsets were within 0.38 eV, but 19 missed by over 1 eV, and the worst by 3.9 eV. Sorted afterwards, those with a face that is said to be made neutral by a partly filled plane, or with a warning of a field, did no better than predicting no change, and those with a gap of over 6 eV were about 1.2 eV off. The work and the dipole are unchecked. About a fifth of the library was added after this comparison: most of its magnets, ordered alloys and semimetals, every crystal of over 24 atoms, and those with Pr, Nd or a noble gas.", "properties": {"valence offset": {"bar": "missed, with a mean error in a change of 0.92 eV, against a bar of 0.35 and 1.76 for predicting no change", "least_change_taken_as_resolved": "0.95 eV"}, "conduction offset": {"bar": "missed, with a mean error in a change of 0.70 eV, against a bar of 0.35 and 1.42 for predicting no change", "least_change_taken_as_resolved": "0.95 eV"}}}, "warnings": ["Only those faces of Y₂O₃ that have small cells were tried, so it may have one of lower energy.", "Nothing tests how far the two crystals would react in time, or whether this interface could be grown. Other faces, endings or oxygen contents can give very different values."], "caution": "Some of these results are doubtful; see the notes after them.", "substrate": {"formula": "GaO2H", "space_group": "Pnma", "lattice_lengths_A": [9.763, 2.968, 4.479], "face": "(100)", "cells_in_the_ending": 1, "outer_planes_before_relaxing": "O, H at 0.3 Å, Ga at 0.8 Å, O at 1.3 Å", "on_the_relaxed_bare_face": "each element's outermost atom lies at a depth of 0.0 Å for O, 0.1 Å for H and 1.0 Å for Ga", "hse06_gap_eV": 5.52, "r2scan_rvv10_gap_without_spin_orbit_coupling_eV": 4.35, "spin_orbit_coupling_included": true, "bare_ionisation_energy_eV": 8.71, "bare_electron_affinity_eV": 3.19}, "film": {"formula": "Y2O3", "space_group": "Ia-3", "lattice_lengths_A": [10.585, 10.585, 10.585], "face": "(110)", "cells_in_the_ending": 1, "outer_planes_before_relaxing": "Y₃O₃, YO₃ at 0.4 Å, YO₃ at 1.9 Å, Y₃O₂ at 2.2 Å", "on_the_relaxed_bare_face": "each element's outermost atom lies at a depth of 0.0 Å for O and 0.1 Å for Y", "note": "The lattice lengths are the unstrained crystal's, and the bare levels the strained film's.", "hse06_gap_eV": 5.68, "r2scan_rvv10_gap_without_spin_orbit_coupling_eV": 4.61, "spin_orbit_coupling_included": true, "bare_ionisation_energy_eV": 5.99, "bare_electron_affinity_eV": 0.31}, "fit": "1 cell of Y₂O₃(110) on 6 of GaO₂H(100), with [1-11] along [010], in 79.8 Å² and 292 atoms; the film is strained by +3.6% and −2.9% in the plane and −0.2% along its normal", "values": {"valence_offset_eV": 0.74, "conduction_offset_eV": 0.89, "work_of_separation_J_per_m2": 1.03, "shortest_distance_across_A": 0.97, "interface_dipole_eV": -1.99, "alignment": "staggered (type II), with the lower conduction edge in GaO₂H and the higher valence edge in Y₂O₃"}, "standard_errors": {}, "definitions": {"valence_offset_eV": "The film's valence edge less the substrate's.", "conduction_offset_eV": "The film's conduction edge less the substrate's.", "work_of_separation_J_per_m2": "The energy to part the interface into two relaxed slabs, with the film still strained.", "shortest_distance_across_A": "The shortest distance between an atom of the substrate and one of the film.", "interface_dipole_eV": "How far joining raises the film's levels against the substrate's, from where a common vacuum level puts them."}, "search": ["the learned potential PET-MAD, with D3's dispersion, relaxed 32 placings of 2 pairs of endings, and has a work of separation of 1.03 J/m² for this one", "GaO₂H ends, before relaxing and in one cell of its face, in O, H at 0.3 Å, Ga at 0.8 Å, O at 1.3 Å", "Y₂O₃ ends, before relaxing and in one cell of its face, in Y₃O₃, YO₃ at 0.4 Å, YO₃ at 1.9 Å, Y₃O₂ at 2.2 Å"], "other_endings": ["in the same DFT with Y₂O₃ ending in YO₃, Y₃O₂ at 0.4 Å, O at 0.6 Å, Y₃O₃ at 2.1 Å, which ranks 0.12 J/m² behind: valence offset +1.35 eV, conduction offset +1.50 eV, dipole −1.21 eV and work of separation 0.89 J/m², with a bare ionisation energy of 6.15 eV for Y₂O₃ and O–H nearest across (its joined cell's furthest atom, of H, moved 1.98 Å; less sure, for a rearranged joined cell and the start of a reaction or of mixing)"], "bonding": "shortest distance across 0.97 Å (O–H, the film's atom first); contacts within 1.17 times their covalent radii and 0.7 Å of both atoms' shortest: O–H 2.5 per nm² at 0.97–1.03 Å, Y–O 5.0 per nm² at 2.27–2.47 Å", "structure": {"cell_A": [[-8.904, 0.0, 0.0], [-2.968, -8.958, 0.0], [0.0, 0.0, 51.2]], "symbols": "O H Ga O O Ga H O O H Ga O O Ga H O O H Ga O O Ga H O O H Ga O O Ga H O O H Ga O O Ga H O O H Ga O O Ga H O O H Ga O O Ga H O O H Ga O O Ga H O O H Ga O O Ga H O O H Ga O O Ga H O O H Ga O O Ga H O O H Ga O O Ga H O O H Ga O O Ga H O O H Ga O O Ga H O O H Ga O O Ga H O O H Ga O O Ga H O O H Ga O O Ga H O O H Ga O O Ga H O O H Ga O O Ga H O O H Ga O O Ga H O O H Ga O O Ga H O O H Ga O O Ga H O O H Ga O O Ga H O O H Ga O O Ga H O O Y O O Y Y O O Y O Y O O O Y Y O O O Y O Y O O Y Y O O Y O Y O O O Y Y O O O Y O Y O O Y Y O O Y O Y O O O Y Y O O O Y O Y O O Y Y O O Y O Y O O O Y Y O O O Y O Y O O Y Y O O Y O Y O O O Y Y O O O Y", "substrate_atoms": 192, "positions_from_the_learned_potential_A": [[-8.16, -3.88, 6.67], [-8.16, -2.92, 6.84], [-6.68, -0.23, 7.66], [-8.16, -1.44, 8.04], [-6.68, -3.62, 9.22], [-8.16, -2.48, 9.66], [-6.68, -0.42, 10.2], [-6.68, -1.36, 10.52], [-8.16, -3.13, 11.63], [-8.16, -4.07, 11.97], [-6.68, -2.0, 12.48], [-8.16, -0.86, 12.97], [-6.68, -3.1, 14.07], [-8.16, -4.24, 14.56], [-6.68, -1.83, 15.06], [-6.68, -0.89, 15.41], [-8.16, -3.59, 16.51], [-8.16, -2.65, 16.85], [-6.68, -0.24, 17.36], [-8.16, -1.37, 17.85], [-6.68, -3.61, 18.95], [-8.16, -2.48, 19.44], [-6.68, -0.41, 19.94], [-6.68, -1.35, 20.29], [-8.13, -3.13, 21.37], [-8.17, -4.06, 21.71], [-6.69, -2.02, 22.22], [-8.15, -0.85, 22.67], [-6.68, -3.05, 23.9], [-8.2, -4.25, 24.29], [-6.67, -1.71, 24.75], [-6.69, -0.81, 25.22], [-5.19, -3.88, 6.67], [-5.19, -2.92, 6.84], [-3.71, -0.23, 7.66], [-5.2, -1.44, 8.04], [-3.71, -3.62, 9.22], [-5.2, -2.48, 9.66], [-3.71, -0.42, 10.2], [-3.71, -1.36, 10.52], [-5.19, -3.13, 11.63], [-5.19, -4.07, 11.97], [-3.71, -2.0, 12.48], [-5.19, -0.86, 12.97], [-3.71, -3.1, 14.07], [-5.19, -4.24, 14.56], [-3.71, -1.83, 15.06], [-3.71, -0.89, 15.41], [-5.19, -3.59, 16.51], [-5.19, -2.65, 16.85], [-3.71, -0.24, 17.36], [-5.19, -1.37, 17.85], [-3.71, -3.61, 18.95], [-5.19, -2.48, 19.44], [-3.71, -0.41, 19.94], [-3.71, -1.35, 20.29], [-5.19, -3.12, 21.41], [-5.21, -4.07, 21.73], [-3.7, -2.04, 22.28], [-5.19, -0.91, 22.73], [-3.71, -3.1, 23.94], [-5.19, -4.29, 24.26], [-3.81, -1.46, 25.47], [-3.77, -0.49, 25.39], [-8.16, -8.36, 6.67], [-8.16, -7.4, 6.84], [-6.68, -4.71, 7.66], [-8.16, -5.92, 8.04], [-6.68, -8.1, 9.22], [-8.16, -6.96, 9.66], [-6.68, -4.89, 10.2], [-6.68, -5.84, 10.52], [-8.16, -7.61, 11.63], [-8.16, -8.55, 11.97], [-6.68, -6.48, 12.48], [-8.16, -5.34, 12.97], [-6.68, -7.58, 14.07], [-8.16, -8.72, 14.56], [-6.68, -6.31, 15.06], [-6.68, -5.37, 15.41], [-8.16, -8.07, 16.51], [-8.16, -7.13, 16.85], [-6.68, -4.72, 17.36], [-8.16, -5.85, 17.85], [-6.68, -8.09, 18.95], [-8.16, -6.96, 19.44], [-6.68, -4.89, 19.94], [-6.68, -5.83, 20.29], [-8.16, -7.61, 21.41], [-8.15, -8.56, 21.69], [-6.67, -6.49, 22.25], [-8.16, -5.38, 22.76], [-6.65, -7.56, 23.89], [-8.18, -8.72, 24.19], [-6.64, -6.08, 24.96], [-6.64, -5.15, 25.26], [-2.23, -3.88, 6.67], [-2.22, -2.92, 6.84], [-0.74, -0.23, 7.66], [-2.23, -1.44, 8.04], [-9.65, -3.62, 9.22], [-2.23, -2.48, 9.66], [-0.74, -0.42, 10.2], [-0.74, -1.36, 10.52], [-2.23, -3.13, 11.63], [-2.23, -4.07, 11.97], [-0.74, -2.0, 12.48], [-2.23, -0.86, 12.97], [-9.65, -3.1, 14.07], [-2.23, -4.24, 14.56], [-0.74, -1.83, 15.06], [-0.74, -0.89, 15.41], [-2.23, -3.59, 16.51], [-2.23, -2.65, 16.85], [-0.74, -0.24, 17.36], [-2.23, -1.37, 17.85], [-9.65, -3.61, 18.95], [-2.23, -2.48, 19.44], [-0.74, -0.41, 19.94], [-0.74, -1.35, 20.29], [-2.26, -3.12, 21.39], [-2.2, -4.05, 21.73], [-0.75, -1.95, 22.23], [-2.26, -0.85, 22.73], [-9.63, -3.1, 23.68], [-2.17, -4.21, 24.29], [-0.79, -1.15, 26.54], [-0.72, -0.52, 25.25], [-5.19, -8.36, 6.67], [-5.19, -7.4, 6.84], [-3.71, -4.71, 7.66], [-5.2, -5.92, 8.04], [-3.71, -8.1, 9.22], [-5.2, -6.96, 9.66], [-3.71, -4.89, 10.2], [-3.71, -5.84, 10.52], [-5.19, -7.61, 11.63], [-5.19, -8.55, 11.97], [-3.71, -6.48, 12.48], [-5.19, -5.34, 12.97], [-3.71, -7.58, 14.07], [-5.19, -8.72, 14.56], [-3.71, -6.31, 15.06], [-3.71, -5.37, 15.41], [-5.19, -8.07, 16.51], [-5.19, -7.13, 16.85], [-3.71, -4.72, 17.36], [-5.19, -5.85, 17.85], [-3.71, -8.09, 18.95], [-5.19, -6.96, 19.44], [-3.71, -4.89, 19.94], [-3.71, -5.83, 20.29], [-5.21, -7.6, 21.39], [-5.21, -8.54, 21.73], [-3.7, -6.45, 22.2], [-5.2, -5.33, 22.69], [-3.72, -7.47, 23.79], [-5.12, -8.73, 24.3], [-3.73, -6.17, 24.83], [-3.75, -5.27, 25.27], [-11.13, -8.36, 6.67], [-11.13, -7.4, 6.84], [-9.65, -4.71, 7.66], [-2.23, -5.92, 8.04], [-9.65, -8.1, 9.22], [-11.13, -6.96, 9.66], [-9.65, -4.89, 10.2], [-9.65, -5.84, 10.52], [-11.13, -7.61, 11.63], [-11.13, -8.55, 11.97], [-9.65, -6.48, 12.48], [-2.23, -5.34, 12.97], [-9.65, -7.58, 14.07], [-11.13, -8.72, 14.56], [-9.65, -6.31, 15.06], [-9.65, -5.37, 15.41], [-11.13, -8.07, 16.51], [-11.13, -7.13, 16.85], [-9.65, -4.72, 17.36], [-2.23, -5.85, 17.85], [-9.65, -8.09, 18.95], [-11.13, -6.96, 19.44], [-9.65, -4.89, 19.94], [-9.65, -5.83, 20.29], [-11.11, -7.59, 21.39], [-11.12, -8.53, 21.72], [-9.66, -6.49, 22.3], [-2.22, -5.34, 22.75], [-9.67, -7.61, 23.9], [-11.2, -8.75, 24.25], [-10.24, -6.24, 26.44], [-9.64, -4.75, 25.46], [-3.25, -6.94, 44.53], [-7.27, -4.96, 44.36], [-9.42, -4.73, 44.47], [-2.89, -0.69, 44.31], [-10.02, -6.94, 44.15], [-4.05, -2.48, 44.13], [-5.14, -4.41, 44.33], [-7.5, -0.16, 43.88], [-3.82, -8.95, 43.97], [-7.72, -6.97, 43.92], [-3.96, -5.7, 42.84], [-5.05, -1.44, 42.59], [-7.51, -3.82, 42.55], [-3.09, -3.5, 42.54], [-9.81, -3.9, 42.44], [-6.86, -8.43, 42.52], [-0.59, -1.63, 42.3], [-10.68, -6.09, 42.25], [-4.71, -7.82, 42.27], [-7.24, -1.52, 42.18], [-7.64, -6.97, 40.89], [-4.23, -2.67, 40.76], [-4.79, -4.98, 40.8], [-10.72, -8.89, 40.64], [-1.09, -0.27, 40.55], [-7.01, -4.76, 40.54], [-3.33, -0.6, 40.45], [-9.23, -4.52, 40.33], [-9.82, -6.83, 40.32], [-6.37, -2.54, 40.22], [-6.81, -7.94, 38.93], [-9.34, -1.67, 38.87], [-3.4, -3.36, 38.83], [-4.52, -7.86, 38.77], [-4.23, -5.57, 38.67], [-7.16, -1.08, 38.7], [-2.08, -5.98, 38.6], [-6.52, -5.69, 38.51], [-8.98, -8.08, 38.53], [-10.14, -3.77, 38.44], [-6.28, -2.44, 37.15], [-1.28, -0.44, 37.08], [-3.56, -0.27, 37.08], [-8.99, -4.91, 36.87], [-4.05, -2.52, 36.82], [-9.99, -6.99, 36.82], [-8.02, -0.12, 36.77], [-4.54, -4.76, 36.56], [-6.83, -4.59, 36.56], [-1.82, -2.59, 36.5], [-6.87, -1.26, 35.2], [-2.09, -5.9, 35.11], [-4.55, -8.3, 35.13], [-9.0, -8.0, 35.05], [-6.84, -8.41, 34.97], [-9.84, -3.95, 34.94], [-6.55, -6.13, 34.88], [-4.71, -1.66, 34.81], [-7.67, -3.35, 34.77], [-4.26, -6.05, 34.71], [-1.71, -2.48, 33.4], [-10.15, -7.14, 33.32], [-7.77, -0.5, 33.31], [-4.78, -4.43, 33.2], [-7.02, -4.75, 33.09], [-1.08, -0.28, 33.09], [-9.26, -5.08, 32.98], [-3.3, -0.05, 32.87], [-3.89, -2.36, 32.85], [-3.42, -7.03, 32.77], [-9.79, -3.44, 31.45], [-6.37, -6.16, 31.41], [-9.31, -7.85, 31.38], [-7.49, -3.38, 31.33], [-7.2, -1.11, 31.2], [-4.19, -5.54, 31.22], [-5.04, -1.5, 31.15], [-0.6, -1.17, 31.03], [-3.05, -3.6, 31.1], [-7.17, -8.27, 31.0], [-3.26, -6.82, 29.64], [-7.19, -4.89, 29.6], [-9.49, -4.78, 29.64], [-3.03, -0.41, 29.43], [-9.96, -6.98, 29.41], [-4.03, -2.56, 29.28], [-5.05, -4.61, 29.29], [-7.55, -0.24, 29.11], [-3.88, -8.93, 29.06], [-7.76, -7.06, 28.98], [-3.9, -5.68, 27.68], [-5.09, -1.32, 27.81], [-7.55, -3.57, 27.88], [-2.94, -3.65, 27.74], [-9.75, -3.91, 27.55], [-6.83, -8.47, 27.62], [-0.61, -1.6, 27.47], [-10.59, -6.33, 27.34], [-4.88, -7.64, 27.45], [-7.15, -1.55, 27.4]], "relaxed_positions_A": [[-8.16, -3.88, 6.67], [-8.16, -2.92, 6.84], [-6.68, -0.23, 7.66], [-8.16, -1.44, 8.04], [-6.68, -3.62, 9.22], [-8.16, -2.48, 9.66], [-6.68, -0.42, 10.2], [-6.68, -1.36, 10.52], [-8.16, -3.13, 11.63], [-8.16, -4.07, 11.97], [-6.68, -2.0, 12.48], [-8.16, -0.86, 12.97], [-6.68, -3.1, 14.07], [-8.16, -4.24, 14.56], [-6.68, -1.83, 15.06], [-6.68, -0.89, 15.41], [-8.16, -3.59, 16.51], [-8.16, -2.65, 16.85], [-6.68, -0.24, 17.36], [-8.16, -1.37, 17.85], [-6.68, -3.61, 18.95], [-8.16, -2.48, 19.44], [-6.68, -0.41, 19.94], [-6.68, -1.35, 20.29], [-8.13, -3.14, 21.36], [-8.17, -4.08, 21.68], [-6.69, -2.03, 22.23], [-8.15, -0.86, 22.67], [-6.68, -3.06, 23.89], [-8.2, -4.26, 24.28], [-6.66, -1.7, 24.76], [-6.68, -0.8, 25.22], [-5.19, -3.88, 6.67], [-5.19, -2.92, 6.84], [-3.71, -0.23, 7.66], [-5.2, -1.44, 8.04], [-3.71, -3.62, 9.22], [-5.2, -2.48, 9.66], [-3.71, -0.42, 10.2], [-3.71, -1.36, 10.52], [-5.19, -3.13, 11.63], [-5.19, -4.07, 11.97], [-3.71, -2.0, 12.48], [-5.19, -0.86, 12.97], [-3.71, -3.1, 14.07], [-5.19, -4.24, 14.56], [-3.71, -1.83, 15.06], [-3.71, -0.89, 15.41], [-5.19, -3.59, 16.51], [-5.19, -2.65, 16.85], [-3.71, -0.24, 17.36], [-5.19, -1.37, 17.85], [-3.71, -3.61, 18.95], [-5.19, -2.48, 19.44], [-3.71, -0.41, 19.94], [-3.71, -1.35, 20.29], [-5.19, -3.12, 21.4], [-5.21, -4.08, 21.71], [-3.7, -2.05, 22.29], [-5.19, -0.92, 22.72], [-3.71, -3.11, 23.92], [-5.19, -4.3, 24.26], [-3.82, -1.47, 25.5], [-3.77, -0.51, 25.39], [-8.16, -8.36, 6.67], [-8.16, -7.4, 6.84], [-6.68, -4.71, 7.66], [-8.16, -5.92, 8.04], [-6.68, -8.1, 9.22], [-8.16, -6.96, 9.66], [-6.68, -4.89, 10.2], [-6.68, -5.84, 10.52], [-8.16, -7.61, 11.63], [-8.16, -8.55, 11.97], [-6.68, -6.48, 12.48], [-8.16, -5.34, 12.97], [-6.68, -7.58, 14.07], [-8.16, -8.72, 14.56], [-6.68, -6.31, 15.06], [-6.68, -5.37, 15.41], [-8.16, -8.07, 16.51], [-8.16, -7.13, 16.85], [-6.68, -4.72, 17.36], [-8.16, -5.85, 17.85], [-6.68, -8.09, 18.95], [-8.16, -6.96, 19.44], [-6.68, -4.89, 19.94], [-6.68, -5.83, 20.29], [-8.16, -7.61, 21.4], [-8.15, -8.56, 21.67], [-6.67, -6.5, 22.25], [-8.16, -5.39, 22.75], [-6.66, -7.58, 23.87], [-8.17, -8.74, 24.19], [-6.65, -6.11, 24.94], [-6.66, -5.17, 25.23], [-2.23, -3.88, 6.67], [-2.22, -2.92, 6.84], [-0.74, -0.23, 7.66], [-2.23, -1.44, 8.04], [-9.65, -3.62, 9.22], [-2.23, -2.48, 9.66], [-0.74, -0.42, 10.2], [-0.74, -1.36, 10.52], [-2.23, -3.13, 11.63], [-2.23, -4.07, 11.97], [-0.74, -2.0, 12.48], [-2.23, -0.86, 12.97], [-9.65, -3.1, 14.07], [-2.23, -4.24, 14.56], [-0.74, -1.83, 15.06], [-0.74, -0.89, 15.41], [-2.23, -3.59, 16.51], [-2.23, -2.65, 16.85], [-0.74, -0.24, 17.36], [-2.23, -1.37, 17.85], [-9.65, -3.61, 18.95], [-2.23, -2.48, 19.44], [-0.74, -0.41, 19.94], [-0.74, -1.35, 20.29], [-2.26, -3.12, 21.38], [-2.2, -4.06, 21.72], [-0.75, -1.96, 22.24], [-2.25, -0.86, 22.73], [-9.63, -3.13, 23.66], [-2.17, -4.23, 24.29], [-0.81, -1.2, 26.58], [-0.71, -0.53, 25.25], [-5.19, -8.36, 6.67], [-5.19, -7.4, 6.84], [-3.71, -4.71, 7.66], [-5.2, -5.92, 8.04], [-3.71, -8.1, 9.22], [-5.2, -6.96, 9.66], [-3.71, -4.89, 10.2], [-3.71, -5.84, 10.52], [-5.19, -7.61, 11.63], [-5.19, -8.55, 11.97], [-3.71, -6.48, 12.48], [-5.19, -5.34, 12.97], [-3.71, -7.58, 14.07], [-5.19, -8.72, 14.56], [-3.71, -6.31, 15.06], [-3.71, -5.37, 15.41], [-5.19, -8.07, 16.51], [-5.19, -7.13, 16.85], [-3.71, -4.72, 17.36], [-5.19, -5.85, 17.85], [-3.71, -8.09, 18.95], [-5.19, -6.96, 19.44], [-3.71, -4.89, 19.94], [-3.71, -5.83, 20.29], [-5.21, -7.61, 21.38], [-5.22, -8.55, 21.72], [-3.7, -6.46, 22.21], [-5.21, -5.33, 22.68], [-3.72, -7.49, 23.77], [-5.11, -8.75, 24.31], [-3.73, -6.18, 24.85], [-3.75, -5.27, 25.28], [-11.13, -8.36, 6.67], [-11.13, -7.4, 6.84], [-9.65, -4.71, 7.66], [-2.23, -5.92, 8.04], [-9.65, -8.1, 9.22], [-11.13, -6.96, 9.66], [-9.65, -4.89, 10.2], [-9.65, -5.84, 10.52], [-11.13, -7.61, 11.63], [-11.13, -8.55, 11.97], [-9.65, -6.48, 12.48], [-2.23, -5.34, 12.97], [-9.65, -7.58, 14.07], [-11.13, -8.72, 14.56], [-9.65, -6.31, 15.06], [-9.65, -5.37, 15.41], [-11.13, -8.07, 16.51], [-11.13, -7.13, 16.85], [-9.65, -4.72, 17.36], [-2.23, -5.85, 17.85], [-9.65, -8.09, 18.95], [-11.13, -6.96, 19.44], [-9.65, -4.89, 19.94], [-9.65, -5.83, 20.29], [-11.11, -7.59, 21.38], [-11.12, -8.55, 21.7], [-9.66, -6.5, 22.3], [-2.22, -5.35, 22.75], [-9.67, -7.63, 23.87], [-11.2, -8.76, 24.25], [-10.25, -6.25, 26.43], [-9.64, -4.76, 25.45], [-3.26, -6.96, 44.53], [-7.27, -4.98, 44.36], [-9.43, -4.75, 44.47], [-2.89, -0.71, 44.31], [-10.03, -6.96, 44.15], [-4.05, -2.5, 44.13], [-5.15, -4.43, 44.33], [-7.5, -0.18, 43.88], [-3.82, -8.97, 43.96], [-7.72, -6.99, 43.91], [-3.96, -5.72, 42.84], [-5.05, -1.46, 42.59], [-7.51, -3.84, 42.55], [-3.09, -3.53, 42.54], [-9.81, -3.92, 42.44], [-6.86, -8.45, 42.52], [-0.6, -1.66, 42.29], [-10.69, -6.11, 42.25], [-4.71, -7.84, 42.27], [-7.25, -1.54, 42.18], [-7.65, -6.99, 40.88], [-4.23, -2.69, 40.75], [-4.8, -5.0, 40.8], [-10.73, -8.91, 40.64], [-1.1, -0.29, 40.54], [-7.02, -4.78, 40.53], [-3.34, -0.62, 40.45], [-9.24, -4.54, 40.33], [-9.83, -6.85, 40.32], [-6.38, -2.56, 40.22], [-6.82, -7.96, 38.93], [-9.34, -1.7, 38.87], [-3.4, -3.39, 38.83], [-4.52, -7.88, 38.76], [-4.24, -5.59, 38.67], [-7.17, -1.1, 38.7], [-2.08, -6.01, 38.6], [-6.52, -5.71, 38.51], [-8.99, -8.1, 38.53], [-10.14, -3.79, 38.44], [-6.29, -2.46, 37.14], [-1.28, -0.46, 37.08], [-3.57, -0.29, 37.08], [-9.0, -4.93, 36.87], [-4.05, -2.54, 36.82], [-9.99, -7.01, 36.82], [-8.02, -0.14, 36.77], [-4.54, -4.78, 36.56], [-6.83, -4.61, 36.56], [-1.82, -2.61, 36.49], [-6.87, -1.28, 35.2], [-2.1, -5.92, 35.11], [-4.56, -8.32, 35.13], [-9.0, -8.02, 35.04], [-6.84, -8.44, 34.97], [-9.85, -3.97, 34.94], [-6.56, -6.15, 34.87], [-4.71, -1.68, 34.81], [-7.67, -3.38, 34.77], [-4.26, -6.07, 34.71], [-1.72, -2.5, 33.4], [-10.16, -7.17, 33.32], [-7.78, -0.52, 33.31], [-4.78, -4.45, 33.2], [-7.02, -4.78, 33.08], [-1.09, -0.3, 33.09], [-9.27, -5.1, 32.97], [-3.31, -0.07, 32.87], [-3.89, -2.38, 32.85], [-3.43, -7.05, 32.77], [-9.79, -3.46, 31.46], [-6.37, -6.18, 31.4], [-9.32, -7.88, 31.38], [-7.5, -3.4, 31.32], [-7.21, -1.13, 31.21], [-4.2, -5.56, 31.23], [-5.05, -1.53, 31.14], [-0.6, -1.19, 31.03], [-3.05, -3.63, 31.09], [-7.17, -8.29, 31.01], [-3.27, -6.84, 29.63], [-7.2, -4.91, 29.61], [-9.5, -4.8, 29.64], [-3.04, -0.43, 29.43], [-9.96, -7.01, 29.43], [-4.03, -2.59, 29.29], [-5.05, -4.64, 29.3], [-7.55, -0.26, 29.11], [-3.88, -8.96, 29.08], [-7.77, -7.08, 28.97], [-3.91, -5.71, 27.7], [-5.09, -1.36, 27.79], [-7.55, -3.58, 27.88], [-2.94, -3.69, 27.75], [-9.75, -3.95, 27.56], [-6.84, -8.49, 27.63], [-0.63, -1.63, 27.49], [-10.58, -6.37, 27.34], [-4.88, -7.67, 27.43], [-7.15, -1.57, 27.41]], "largest_force_eV_per_A": 0.206}, "notes_on_the_results": {"warnings": ["The joined cell has rearranged, moving an atom of H in GaO₂H by 1.9 Å, and another search could end elsewhere.", "The crystals have begun to react or mix, and the values include that. These atoms have lost at least half of their shortest bonds to their own crystal, and are bonded to the other: 2 H of GaO₂H (from O to O) and 1 O of GaO₂H (from H to Y)."]}, "run_times": ["structure search with the learned potential PET-MAD and D3 (292 atoms): 937 s on 16 vCPUs (AMD EPYC).", "r²SCAN+rVV10 potentials and edges of a bulk crystal in our DFT code, 2 runs (16 to 40 atoms): 7 to 9 s each on 16 vCPUs (AMD EPYC, Intel Xeon).", "HSE06 band edges of a bulk crystal in our DFT code (16 atoms): 7 s on 16 vCPUs (AMD EPYC).", "HSE06 band edges of a bulk crystal in our DFT code (40 atoms): 12 s on 60 vCPUs (AMD EPYC).", "r²SCAN+rVV10 relaxation of a slab in our DFT code, 5 runs (100 to 292 atoms): 54 to 1,383 s each on 16 vCPUs (AMD EPYC, Intel Xeon).", "r²SCAN+rVV10 single point of a slab in our DFT code, 2 runs (292 atoms): 292 to 395 s each on 60 vCPUs (Intel Xeon).", "r²SCAN+rVV10 single point of a slab in our DFT code, 3 runs (100 to 192 atoms): 76 to 273 s each on 16 vCPUs (AMD EPYC)."]}